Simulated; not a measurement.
{"formula": "Mg5WRh6", "space_group": "Immm", "property": "Bader charges", "method": {"name": "r²SCAN, with Bader's analysis of the density", "program": "our DFT code", "known_error": "In our tests on over 100 crystals, our DFT code's and VASP's mean charges of an element differed by 0.01 e in the median, and by about 0.3 e at most, in perchlorates, where our DFT code's match a calculation with all the electrons."}, "notes": ["Sites are numbered by element in the order of the structure's list, and are given only where an element's atoms differ by 0.05 e or more.", "A Bader charge is not an oxidation state: in a salt it's usually smaller, and in an alloy it also counts how the atoms share the space.", "Our own script averages the atoms' charges, and gives any maximum of the density on a bond between two like atoms of a non-metal or metalloid to those atoms.", "Electrons between the atoms, as in an electride, count as an atom's unless the density has a maximum there.", "The values leave out spin–orbit coupling."], "structure": {"cell": {"a": 4.375, "b": 6.196, "c": 13.064}, "sites": [["Mg", "2a", 0, 0, 0], ["Mg", "4i", 0, 0, 0.3283], ["Mg", "4j", 0.5, 0, 0.1665], ["W", "2d", 0.5, 0, 0.5], ["Rh", "4h", 0, 0.2375, 0.5], ["Rh", "8l", 0, 0.2575, 0.1604]], "relaxed_in": "r²SCAN", "starting_structure": "a guess, made by putting other elements into another crystal's structure, and relaxing or resizing it with learned potentials"}, "values": {"mean_charges_e": {"Mg": 1.59, "W": 0.93, "Rh": -1.48}, "charges_of_unlike_sites_e": {"Rh1": -1.3, "Rh2": -1.57}, "mean_basin_volumes_Å3": {"Mg": 5.1, "W": 14.4, "Rh": 22.8}}, "ground_state": {"method": "r²SCAN", "program": "our DFT code", "energy_above_hull_meV_per_atom": 0, "magnetic_order": "none"}, "run_times": {"this_property": ["Our DFT code, r²SCAN single point with Bader charges (12 atoms, 480 k-points): 44 s on 4 vCPUs (AMD EPYC)."]}}